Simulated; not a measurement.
{"reaction": "SiH(CH3)3 + CF3 → SiH(CH2)(CH3)2 + CHF3", "what": "Abstraction in the gas: CF3 takes H from C.", "about": "One reaction of two uncharged molecules in the gas. The first is a precursor for atomic layer or chemical vapour deposition, a fragment of one or the product of its earlier exchanges, and the other a co-reactant, etchant, by-product or radical that it may meet. Such reactions run where doses overlap, and are only analogues of those on a surface. The reaction was listed by rule, so the same pair may react faster in another way, and its molecules may never have been made. Each is taken as a monomer, though some, such as BH3 and many of Al's, dimerise. Formulas show which atoms are joined, and no multiple bonds.", "method": {"program": "PySCF 2.15.1, in Gaussian basis sets with density fitting. Elements beyond Kr have scalar-relativistic core potentials, and lighter ones no relativity.", "search": "The learned potential OrbMol-v2 searched each molecule's shapes, conformers and spins. It sought the path from random guesses with the bonds half made, and by drawing the free molecules together, and followed each saddle down on both sides. Isomers of one complex are taken to interconvert freely.", "structures": "The lowest few forms of each molecule and the lowest path's saddles were relaxed in ωB97X-D3(BJ), in def2-TZVP with def2-SVP on C and H. So were that path's intermediates, and the reactants' complex and the deepest one where the potential binds them by over 34 kJ/mol, in one whole spin. That functional also gave the harmonic vibrations (by finite differences), the dipoles, the Mayer bond orders and the Hirshfeld charges, whose free atoms are spherical, spin-restricted Hartree–Fock ones.", "energies": "Single points on those structures in def2-TZVPD, with no counterpoise correction. ωB97M-V is the main method, and each molecule has the spin that is lowest in it. Open shells are unrestricted, and so is a singlet saddle, pair's complex or molecule with a partly filled d shell, where ωB97X-D3(BJ) finds that lower. Those states were tested for stability only in that functional, from which the others start. The d⁰ molecules of Cr, Ru and Os were tested too, unless a doubt says otherwise, but are taken as open shells only where all four functionals prefer that by 8 kJ/mol or more, since exact exchange favours it. Other singlet molecules are restricted and untested. r²SCAN has no exact exchange, and usually puts barriers too low. Spin–orbit coupling is left out, but for the levels of free O, OH and halogen atoms, which are from separate first-order PBE0 runs in our DFT code.", "CCSD(T)": "On restricted Hartree–Fock orbitals with a frozen core, in def2-TZVPP, plus MP2's change on going to def2-QZVPP. It isn't extrapolated to a complete basis. Transition metals' outer s and p shells, and the d shells of Ga to Br and In to I, are correlated in these valence bases with no counterpoise correction, which overbinds their saddles and complexes (by up to 26 kJ/mol, or 39%, in a few tests in MP2).", "thermal_terms": "Ideal gases at 1 bar, of rigid rotors with unscaled harmonic vibrations, each in one conformer. The entropy of modes under about 100 cm⁻¹ is damped by Grimme's formula. All the methods share these terms.", "rates": "Transition-state theory from the free reactants over each saddle, with Eckart's tunnelling. That is in series with their meeting, as hard spheres 5 Å across, and with the products' parting, by detailed balance with such a meeting (or for a single product, with its falling apart at kT/h). They're forward rates, in the limit of high pressure, with any complex in a steady state. An error of 10 kJ/mol changes one eightfold at 300 °C. The shared entropies' error can be tenfold too, and isn't in the spread."}, "known_errors": ["Against measurements on small molecules, ωB97M-V missed three of our five marks. Its reaction enthalpies are off by 7 kJ/mol on average (8%) in 27 cases with no transition metal, which passed, and by 20 (24%) in 14 with one, which missed. Its 16 rates of abstraction are off threefold on average, which passed. Its 12 other rates are off twentyfold, and their changes between like cases by 106%, which missed. The worst are its only two of transition metals: Ti(NMe2)4 with NH3 is ten million times too slow, for no known reason, and Fe(CO)4 with H2, which changes spin, 20,000 times too fast. Its 20 activation energies are off by 7 kJ/mol (42%), which missed. In that order CCSD(T), which lacks that Ti case, is off by 6%, 16%, elevenfold, eightfold and 21%. Four more cases have no calculated rate. Nearly all the rates are of silanes and germanes, and none is of Mo, W, Ru, Rh or Ir, nor of an exchange between centres, a silylation, an addition to an oxo or a transfer of O.", "In 47 random cases with a rate, most of them small, a separate search from other random starts gave one over ten times higher in 1 (2%), by 300,000 times, and over ten times lower in 2.", "DFT refines only the potential's lowest saddle for a stage, unless that fails. "], "molecules": {"SiH(CH3)3": {"spin": "singlet", "reacting_bonds": ["C–H 1.10 Å, order 0.93"], "charges_e": ["C -0.24"], "dipole_D": 0.64, "symmetry_number": 3}, "CF3": {"spin": "doublet", "dipole_D": 0.29, "symmetry_number": 3}, "SiH(CH2)(CH3)2": {"spin": "doublet", "dipole_D": 0.62, "symmetry_number": 1}, "CHF3": {"spin": "singlet", "reacting_bonds": ["C–H 1.10 Å, order 0.99"], "charges_e": ["C +0.21"], "dipole_D": 1.66, "symmetry_number": 3}}, "reaction_enthalpy_at_298_K_kJ_mol": {"ωB97M-V": -21.0, "PW6B95-D3(BJ)": -14.1, "PBE0-D3(BJ)": -14.0, "r²SCAN-D4": -15.4, "CCSD(T)": -24.5, "range": "10.5 kJ/mol, 59% of their mean size", "signs": "agree"}, "of_which_zero_point_kJ_mol": -1.7, "reaction_entropy_at_298_K_J_mol_K": 13.4, "ωB97M-V_reaction_free_energy_at_1_bar_kJ_mol": {"100 °C": -25.8, "200 °C": -26.9, "300 °C": -28.0, "400 °C": -29.0}, "paths": [{"whole_spin": "doublet", "tries": 184, "path": "The lowest found. A lower one may exist.", "stages": [{"saddle_between": "the reactants' complex and the products' complex, by descents on the potential, whose saddle is like this one", "imaginary_mode_cm-1": "1792i", "enthalpy_over_the_free_reactants_at_298_K_kJ_mol": {"ωB97M-V": 32.7, "PW6B95-D3(BJ)": 31.2, "PBE0-D3(BJ)": 25.0, "r²SCAN-D4": 20.1, "CCSD(T)": 36.4, "range": "16.3 kJ/mol, 56% of their mean size", "signs": "agree"}, "of_which_zero_point_kJ_mol": -10.9, "entropy_at_298_K_J_mol_K": -144.9, "parting": ["C–H 1.31 Å, order 0.59"], "forming": ["C–H 1.39 Å, order 0.45"], "charge_on_the_first_reactants_atoms_e": 0.05, "spin_on_them": 0.51, "structure_Å": "C 0.00 0.00 0.00; H -0.68 0.39 0.77; H 0.05 0.74 -0.82; H 1.00 -0.09 0.44; Si -0.59 -1.65 -0.64; H -0.68 -2.62 0.49; C 0.57 -2.32 -1.95; H 1.58 -2.47 -1.54; H 0.21 -3.28 -2.34; H 0.65 -1.61 -2.79; C -2.30 -1.46 -1.38; H -2.15 -0.68 -2.42; H -2.75 -2.36 -1.83; H -3.04 -0.92 -0.77; F -0.88 0.80 -3.50; C -2.04 0.12 -3.55; F -2.05 -0.64 -4.64; F -3.05 0.99 -3.61"}]}], "rates": {"°C": [100, 200, 300, 400], "log10_rate_constant_cm3_per_molecule_and_s": {"ωB97M-V": [-17.8, -17.1, -16.6, -16.2], "PW6B95-D3(BJ)": [-17.6, -16.9, -16.4, -16.0], "PBE0-D3(BJ)": [-16.8, -16.3, -15.9, -15.6], "r²SCAN-D4": [-16.1, -15.8, -15.4, -15.2], "CCSD(T)": [-18.2, -17.5, -16.9, -16.4], "range": [2.1, 1.7, 1.5, 1.2]}, "ωB97M-V_log10_chance_per_collision": [-8.3, -7.7, -7.2, -6.8], "ωB97M-V_limited_at_300_°C_by": "a saddle", "ωB97M-V_tunnelling_factor_at_the_highest_saddle": [8.7, 3.7, 2.5, 1.9]}, "run_times": ["search over shapes, conformers and spins, with the learned potential OrbMol-v2, 4 runs (4 to 14 atoms): 11 to 17 s each on 4 vCPUs (AMD EPYC, Intel Xeon).", "ωB97X-D3(BJ) relaxations and vibrations, and single points in four functionals, in PySCF, 4 runs (4 to 14 atoms): 54 to 467 s each on 4 vCPUs (AMD EPYC).", "search for a reaction's path, with the learned potential OrbMol-v2, 2 runs (18 atoms): 347 to 368 s each on 16 vCPUs (AMD EPYC).", "ωB97X-D3(BJ) saddle search and vibrations, and single points in four functionals, in PySCF (18 atoms): 1,227 s on 8 vCPUs (AMD EPYC).", "CCSD(T) in a triple-zeta basis, and MP2 in that and a quadruple-zeta one, in PySCF (18 atoms): 12,806 s on 32 vCPUs (AMD EPYC).", "CCSD(T) in a triple-zeta basis, and MP2 in that and a quadruple-zeta one, in PySCF (14 atoms): 525 s on 8 vCPUs (Intel Xeon).", "CCSD(T) in a triple-zeta basis, and MP2 in that and a quadruple-zeta one, in PySCF, 2 runs (4 to 5 atoms): 69 to 154 s each on 4 vCPUs (AMD EPYC).", "CCSD(T) in a triple-zeta basis, and MP2 in that and a quadruple-zeta one, in PySCF (13 atoms): 1,046 s on 16 vCPUs (AMD EPYC)."]}